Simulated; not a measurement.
{"formula": "Ba2AlS4", "space_group": "P2_1/m", "property": "Bader charges", "method": {"name": "r²SCAN+rVV10, with Bader's analysis of the density", "program": "our DFT code", "known_error": "In our tests on over 100 crystals, our DFT code's and VASP's mean charges of an element differed by 0.01 e in the median, and by about 0.3 e at most, in perchlorates, where our DFT code's match a calculation with all the electrons."}, "notes": ["Sites are numbered by element in the order of the structure's list, and are given only where an element's atoms differ by 0.05 e or more.", "A Bader charge is not an oxidation state: in a salt it's usually smaller, and in an alloy it also counts how the atoms share the space.", "Our own script averages the atoms' charges, and gives any maximum of the density on a bond between two like atoms of a non-metal or metalloid to those atoms.", "Electrons between the atoms, as in an electride, count as an atom's unless the density has a maximum there."], "caution": "The crystal's structure or ground state is in some doubt; see the notes after the results.", "values": {"mean_charges_e": {"Ba": 1.5, "Al": 2.32, "S": -1.33}, "charges_of_unlike_sites_e": {"S1": -1.5, "S2": -1.51, "S3": -1.15}, "mean_basin_volumes_Å3": {"Ba": 26.0, "Al": 5.2, "S": 32.0}}, "structure": {"cell": {"a": 7.075, "b": 6.011, "c": 9.165, "beta": 108.3}, "sites": [["Ba", "2e", 0.2019, 0.25, 0.4279], ["Ba", "2e", 0.2801, 0.25, 0.9488], ["Al", "2e", 0.74, 0.25, 0.8014], ["S", "2e", 0.8778, 0.25, 0.0542], ["S", "2e", 0.9282, 0.25, 0.6466], ["S", "4f", 0.494, 0.5112, 0.7262]], "relaxed_in": "r²SCAN+rVV10", "starting_structure": "a guess, made by putting other elements into a known structure and scaling its cell"}, "ground_state": {"method": "r²SCAN+rVV10", "program": "our DFT code", "energy_above_hull_meV_per_atom": 90, "magnetic_order": "none"}, "notes_on_the_results": {"notes": ["The remaining notes are on the crystal's structure and ground state.", "The crystal lies 90 meV per atom above another structure of this formula, one built by analogy with a form of Ba₂InS₄, in space group P-1."]}, "run_times": {"this_property": ["Our DFT code, r²SCAN+rVV10 single point with Bader charges (14 atoms, 240 k-points, spin-polarised): 60 s on 16 vCPUs (AMD EPYC)."]}}